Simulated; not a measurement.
{"property": "local vibrational modes of a defect", "host": "silicon", "formula": "Si", "defect": "B on a site of Si paired with a vacancy of Si", "symbol": "B_Si–v_Si", "charge": "0", "space_group_of_the_host": "Fd-3m", "series": ["Local modes of B on a site of Si paired with another defect, in silicon", "Local modes of B_Si–v_Si in silicon, by charge", "Local modes of B_Si–v_Si(0) across hosts"], "method": "Every value is calculated by DFT, and not measured, in the plane-wave PAW program VASP 6.6.1, and is in the meta-GGA r²SCAN unless it's under another method's name. The cell has 216 sites, on the lattice of r²SCAN in our DFT code, with one mean-value k-point, a cutoff of 500 eV and the PAW files B_GW and Si. Each run began with a rough one in PBEsol. The form and spin that it starts from were the lowest at this charge in HSE06, in a search of many sites, shapes and spins in our DFT code, on an earlier build, in which this charge is stable for some Fermi levels. That leaves out states whose carrier spreads into the host's bands. Such a search misses a lower form in about 4% of cases. r²SCAN relaxed that start, and moved the light atom (B#1) by ±0.02 Å along three axes. The other force constants began as the perfect supercell's in r²SCAN, with guessed springs for new bonds. Those that a local mode needs were then calculated, by further moves along it, until at least 95% of it lay along calculated moves. That analysis is by our own code. To compare methods, r²SCAN, the screened hybrid HSE06 and the GGAs PBEsol and RPBE were each set to relax the defect in a cell of 64 sites with one k-point, and to move it there along the highest of those modes, up to three (only the highest of a degenerate set), allowing for a small change in their shape. All keep that one lattice. Each method's own would change its values. There is no dispersion term, spin–orbit coupling, temperature or zero-point expansion of the lattice.", "lab_check": "For modes of heavier atoms, r²SCAN passed a check against 45 measured lines in semiconductors, with none in an oxide. It found no mode for one. Its harmonic values of the rest were 2.0% off on average and 9% at worst, and its changes between defects in one host were 8% off, with the right sign in 269 of the 270 that were over 3%. HSE06 was about 2% off, and PBEsol and RPBE 3 to 4% too low. Over both H and heavier atoms, 45 isotope shifts were 4.6% off. Most of the measured lines were read in abstracts, reviews and tables, and no mode in a gap of the host's bands was among them.", "known_error": "In four defects in silicon, a 2×2×2 k-mesh changed the local modes in this cell by at most 1.3%. But it changed the two of H beside Pt by 6% and 25%, and H beside Ag didn't converge on it, so a defect with a deep level and a soft bond can be much further off. Harder PAW files at 950 eV changed 115 defects' modes by 0.5% on average and 7% at most. Moving every atom changed three defects' by at most 0.2%. A mode near a band's edge can count as local in one cell and not in another, and one can be missed if it's weakly localised, above all in a gap, or if it lies mostly on a displaced neighbour. Under 1,000 cm⁻¹ HSE06's values, which come from its forces, are now and then rough. ", "definitions": "A local mode here lies outside the perfect crystal's phonon bands (over 1% above their top, or in a gap and 2.5% clear of them), and has at least 30% of its kinetic energy on the light atoms and their neighbours. The defect's other atoms may have modes of their own, which are given apart, and only where they were calculated and lie over 2% above the bands. The point group is that of the atoms within about 3 Å of the defect, to 0.05 Å. Modes that it makes degenerate are given as one, at their mean, since the cell's shape and its k-points can split them, and can lower the point group too. Wavenumbers are harmonic unless they're called anharmonic, and are for each element's commonest isotope. Whether a mode shows in infrared absorption or Raman scattering isn't calculated. A light atom's force constants and own wavenumbers are with every other atom held, along its three principal axes, and aren't lines of a spectrum. Its quartiles are those of the wavenumbers among which its kinetic energy along that axis is shared once all atoms move. Inside the host's bands these are rough, since they rest mostly on the perfect crystal's force constants, and are no sharp lines. A small v is a vacancy.", "structure_in_r²SCAN": {"shape": "One B lies 0.54 Å from a 4-fold site of Si, with 3 Si at 2.03 Å. A 4-fold site of Si is empty, 2.90 Å from the B.", "point_group": "Cs", "atoms_Å": {"B#1": "0.000 0.000 0.000", "Si#2": "1.521 0.960 0.946", "Si#3": "-0.947 0.956 -1.523", "Si#4": "-0.954 -1.522 0.950", "Si#5": "3.070 -0.305 -3.066"}, "largest_force_left_eV/Å": 0.006}, "electrons_in_r²SCAN": {"net_spin_μB": 1, "moments_in_the_atoms'_spheres_μB": {"Si#5": 0.22}, "least_gap_within_one_spin_at_the_k_point_eV": 0.66, "energies_of_other_net_spins_above_it_unrelaxed_with_64_sites_and_one_k_point_eV": {"3 μB": 0.97}}, "top_of_the_host's_phonon_bands_in_r²SCAN": "519 cm⁻¹, from the force constants of a perfect cell of 216 sites.", "local_modes": [{"r²SCAN_wavenumber_cm⁻¹": 695, "degeneracy": 1, "lies": "34% above the host's phonon bands", "shares_of_its_kinetic_energy": {"B#1": 0.78, "Si#2": 0.11, "Si#3": 0.1}, "moves_for_a_longest_of_1": {"B#1": "-0.73 -0.05 -0.68", "Si#2": "0.20 0.08 0.11", "Si#3": "0.10 -0.07 0.18"}, "changes_of_bonds_with_those_moves": {"B#1–Si#3": -1.05, "B#1–Si#2": 1.12}, "direction_of_B#1's_move": "3° from a ⟨110⟩ direction", "isotopes_in_r²SCAN": [{"change": "¹⁰B in place of ¹¹B at B#1", "wavenumber_cm⁻¹": 722, "shift_cm⁻¹": 26.6}], "by_method_with_64_sites_and_one_k_point_cm⁻¹": {"r²SCAN": 687, "HSE06": 698, "PBEsol": 689, "RPBE": 693}, "methods'_range_as_%_of_their_mean": 1.6}, {"r²SCAN_wavenumber_cm⁻¹": 693, "degeneracy": 1, "lies": "34% above the host's phonon bands", "shares_of_its_kinetic_energy": {"B#1": 0.78, "Si#4": 0.14, "Si#3": 0.04, "Si#2": 0.03}, "moves_for_a_longest_of_1": {"B#1": "0.37 0.81 -0.45", "Si#2": "-0.10 -0.07 -0.02", "Si#3": "0.03 -0.08 0.12", "Si#4": "-0.10 -0.22 0.10"}, "changes_of_bonds_with_those_moves": {"B#1–Si#3": -0.69, "B#1–Si#2": -0.57, "B#1–Si#4": 1.25}, "direction_of_B#1's_move": "19° from a ⟨111⟩ direction", "isotopes_in_r²SCAN": [{"change": "¹⁰B in place of ¹¹B at B#1", "wavenumber_cm⁻¹": 720, "shift_cm⁻¹": 26.6}, {"change": "³⁰Si in place of ²⁸Si at Si#4", "wavenumber_cm⁻¹": 690, "shift_cm⁻¹": -3.1}], "by_method_with_64_sites_and_one_k_point_cm⁻¹": {"r²SCAN": 681, "HSE06": 687, "PBEsol": 682, "RPBE": 684}, "methods'_range_as_%_of_their_mean": 0.9}], "light_atoms_in_r²SCAN": [{"atom": "B#1", "neighbours_Å": {"Si#3": 2.032, "Si#2": 2.032, "Si#4": 2.033}, "principal_axes": [{"axis": "0.72 0.03 0.69", "force_constant_eV/Å²": 16.0, "own_wavenumber_cm⁻¹": 628, "quartiles_cm⁻¹": [700, 700, 700]}, {"axis": "-0.38 -0.81 0.44", "force_constant_eV/Å²": 15.9, "own_wavenumber_cm⁻¹": 626, "quartiles_cm⁻¹": [690, 690, 690]}, {"axis": "-0.58 0.58 0.57", "force_constant_eV/Å²": 5.31, "own_wavenumber_cm⁻¹": 362, "quartiles_cm⁻¹": [330, 360, 390]}]}], "bonds_by_method_with_64_sites_and_one_k_point_Å": {"mean from B#1 to Si#3, Si#2 and Si#4": {"r²SCAN": 2.038, "HSE06": 2.041, "PBEsol": 2.028, "RPBE": 2.033}}, "host_crystal": {"primitive_cell_Å": ["0.0000 2.7221 -2.7221", "-2.7221 -2.7221 0.0000", "0.0000 2.7221 2.7221"], "supercell_matrices": {"216 sites": [[-3, -6, -3], [-3, 0, 3], [-3, 0, -3]], "64 sites": [[-2, -4, -2], [-2, 0, 2], [-2, 0, -2]]}}, "run_times": ["r²SCAN relaxation, force constants and local modes, in VASP, in the main cell (215 atoms): 3,603 s on 32 vCPUs (AMD EPYC).", "r²SCAN relaxation and displacements, in VASP, in the small cell (63 atoms): 410 s on 16 vCPUs (AMD EPYC).", "HSE06 relaxation and displacements, in VASP, in the small cell (63 atoms): 1,139 s on 32 vCPUs (AMD EPYC).", "PBEsol relaxation and displacements, in VASP, in the small cell (63 atoms): 227 s on 16 vCPUs (AMD EPYC).", "RPBE relaxation and displacements, in VASP, in the small cell (63 atoms): 460 s on 16 vCPUs (AMD EPYC).", "r²SCAN single point at another spin, in VASP, in the small cell (63 atoms): 70 s on 16 vCPUs (AMD EPYC)."]}